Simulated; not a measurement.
{"formula": "LiAt", "space_group": "P6_3mc", "property": "relaxed structure and formation energy", "method": {"name": "r²SCAN+rVV10", "program": "our DFT code", "known_error": "On compounds with a large volume per atom in our tests, it missed measured formation enthalpies by 0.06 eV per atom and volumes by 1.7% on average."}, "notes": ["A learned potential took the relaxation's first steps, and DFT finished it. No distortion of lower symmetry was looked for, except any that an order of spins or orbitals brings, so the crystal may be unstable against one.", "The values with spin–orbit coupling rest on a further run, with no atom moved. All the others leave it out. In our tests on six compounds, our DFT code and VASP differed by 0.01 eV per atom on average in the coupling's effect on the formation energy.", "The hull is built from a list of measured and predicted phases of these elements, in the same method. Most of those were relaxed by a learned potential and then loosely by DFT, which in a few left the potential's cell as it was.", "Nearly all the compounds of At from which the hull is built are copies of like elements' compounds, so a missing competing phase is likelier than usual.", "Spin–orbit coupling, left out unless a result names it, is strong in At. In our r²SCAN tests it raised four astatides' formation energies by 0.2 eV per At atom, lowered KAtF₄'s by as much, and narrowed the astatides' gaps by up to 0.9 eV.", "Astatine has no stable isotope, so this crystal is radioactive.", "The gap in r²SCAN+rVV10 is typically 20 to 30% too narrow, by our tests.", "With spin–orbit coupling a gap in r²SCAN+rVV10 is usually too narrow, so it needn't be nearer the real one than the gap without."], "values": {"formation_energy_eV_per_atom": -1.137, "energy_above_hull_meV_per_atom": 10, "band_gap_eV": 3.75, "gap_is_direct": true, "least_direct_gap_eV": 3.75, "density_g_per_cm3": 5.09, "volume_Å3_per_atom": 35.4, "magnetic_order": "none", "formation_energy_with_spin_orbit_eV_per_atom": -1.015, "band_gap_with_spin_orbit_eV": 2.85, "least_direct_gap_with_spin_orbit_eV": 2.85, "dimensions_of_bonding": 3, "is_polar": true, "nearest_neighbours_Å": {"Li–At": 2.84}, "neighbours": {"Li": "4 At (3 at 2.84 and 1 at 2.85 Å) [LiAt₄ tetrahedron]", "At": "4 Li (3 at 2.84 and 1 at 2.85 Å)"}, "lowest_mixture_of_other_formulas": [{"formula": "LiAt3", "space_group": "R-3m", "share_of_atoms": 0.667, "formation_energy_eV_per_atom": -0.519, "structure_is_by_analogy": true}, {"formula": "Li", "share_of_atoms": 0.333}], "energy_above_that_mixture_meV_per_atom": -791}, "structure": {"cell": {"a": 4.65, "c": 7.561}, "sites": [["Li", "2b", "1/3", "2/3", 0], ["At", "2b", "1/3", "2/3", 0.3765]], "relaxed_in": "r²SCAN+rVV10", "before_relaxation": {"source": "a guess, made by putting other elements into another crystal's structure, with its cell estimated from like compounds, by learned potentials and a fit to DFT's volumes", "space_group": "P6_3mc", "cell": {"a": 4.693, "c": 7.642}, "sites": [["Li", "2b", "1/3", "2/3", 0], ["At", "2b", "1/3", "2/3", 0.3738]]}}, "notes_on_the_results": {"notes": ["The formation energy is relative to bcc Li and solid At₂ (a calculated form, as the solid has never been made).", "The crystal lies 10 meV per atom above another structure of this formula, one built by analogy with a form of LiI, in space group P6_3/mmc. That structure has a formation energy of −1.147 eV per atom and 29.4 Å³ per atom, and is listed with 4 atoms in its primitive cell. On its own mesh of k-points, that structure's gap is 3.5 eV in r²SCAN+rVV10.", "The relaxed crystal is itself among the listed phases, one built by analogy with a form of LiBr.", "No moments survive from a start with parallel spins.", "The band gap is direct, at Γ."]}, "run_times": {"relaxation_and_ground_state": ["The learned potential PET-MAD, first guess at the structure, which DFT may not use (4 atoms): 13 s on 4 vCPUs (AMD EPYC).", "Our DFT code, r²SCAN+rVV10 single point, 2 runs (4 atoms, 75 k-points): 5 s and 29 s (spin-polarised) on 4 vCPUs (Intel Xeon).", "Our DFT code, r²SCAN+rVV10 relaxation, 2 runs (4 atoms): 24 s (320 k-points, 4 steps) and 95 s (75 k-points, 24 steps) on 4 vCPUs (Intel Xeon).", "Our DFT code, r²SCAN+rVV10 single point with band energies, 2 runs (4 atoms, 75 k-points): 5 s (bands at 3 k-points) and 11 s (bands at 60 k-points) on 4 vCPUs (Intel Xeon).", "Our DFT code, r²SCAN+rVV10+SOC single point with band energies (4 atoms, 75 k-points, bands at 7 k-points): 20 s on 4 vCPUs (Intel Xeon).", "Our DFT code, r²SCAN+rVV10+SOC single point with band energies (4 atoms, 75 k-points, with a search for the band edges over many further k-points): 18 s on 16 vCPUs (Intel Xeon).", "Together these used 18 vCPU-minutes."]}}